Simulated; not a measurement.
{"series": "Sb clusters on bare WC(0001), ending in W", "what_changes": "the number of atoms", "about": "These values are gathered from the members' own records, and the series may have further members that aren't given here. A pair of members is compared in the methods that have both. The methods disagree on it if two put it in opposite orders, each by more than any stated margin, and it's otherwise too close to tell if one is within that margin. Signs are counted likewise. A percentage is null where the mean size is within the margin. Agreement between methods doesn't show that they're right.", "quantities": [{"quantity": "binding of the last atom, against a lone adatom, in eV", "methods_and_checks": ["Slab DFT in our DFT code, on the lowest flat and heaped clusters that a search with learned potentials and DFT found. Each semilocal method relaxed those, and any hybrid's or VASP's values are single points. A positive binding is a gain. One that breaks or much stretches a bond of the slab counts as reacted, and is used only where no other was found, or where most clusters react. A cluster is heaped if an atom sits on top of others, or stands over 1.2 Å above one and clearly further from the slab, so an upright one counts. Any other is called flat, and can be tilted, puckered or even three-dimensional. Either may be a saddle. This method missed our own marks against measurements. In r²SCAN+rVV10, dimers' binding on metals had a median error of 47% (0.09 eV; always guessing the measured median gives 34%), too strong in 6 of 14, with the right sign in 10 of 11 changes over 0.1 eV. Lone atoms' binding, nearly all on metals, had a median error of 26% (0.53 eV; always guessing the measured median gives 15%), too strong in 21 of 26, with the right sign in 48 of 62 changes over 0.1 eV. Whether the flat cluster of six is the lower gave the observed wetting in 50 of 59 pairs, and wrongly said 'wets' in 9 and 'does not wet' in 0, while guessing that metals alone are wetted gets 50. No nitride, silica or passivated face was among these. The search can miss a form's lowest cluster, and the slab, its mesh or a sheet's cell can be too small. A search of twice the effort from another seed, on 25 random pairs whose surface mostly stays intact, ended over 0.1 eV lower for 8 of 129 structures and as much higher for 1 (by at most 1.2 eV, or 11% of that one's binding against free atoms). It found 6 forms that the first hadn't, and missed 3. With a denser mesh (and a metal one layer thicker) or a wider sheet, the binding per atom of 12 clusters of four against free atoms moved by at most 0.09 eV (2%). Heaped less flat moved by at most 0.11 eV (10% of its mean size), but for one case whose new search missed the lowest heap, by 2.0 eV."], "members": [{"member": "2 atoms", "r²SCAN+rVV10": -0.08, "RPBE": -0.05, "PBEsol": 0.06}, {"member": "3 atoms", "r²SCAN+rVV10": 0.23, "RPBE": 0.22, "PBEsol": 0.22}, {"member": "4 atoms", "note": "Its own record lists doubts.", "r²SCAN+rVV10": 0.07, "RPBE": 0.04, "PBEsol": 0.11}], "agreement": {"margin": 0.05, "all methods": {"on_each_member's_sign": {"agree": 1, "disagree": 1, "too_close_to_tell": 1}, "on_each_pair's_order": {"agree": 2, "disagree": 0, "too_close_to_tell": 1}}, "RPBE against r²SCAN+rVV10": {"on_each_member's_sign": {"agree": 1, "disagree": 0, "too_close_to_tell": 2}, "on_each_pair's_order": {"agree": 3, "disagree": 0}, "mean_difference": -0.00333, "mean_absolute_difference_as_percent_of_the_mean_size": 18.4, "mean_absolute_difference_in_changes_between_members_as_percent_of_their_mean_size": 19.4}, "PBEsol against r²SCAN+rVV10": {"on_each_member's_sign": {"agree": 2, "disagree": 1}, "on_each_pair's_order": {"agree": 2, "disagree": 0, "too_close_to_tell": 1}, "mean_difference": 0.0567, "mean_absolute_difference_as_percent_of_the_mean_size": 50.0, "mean_absolute_difference_in_changes_between_members_as_percent_of_their_mean_size": 48.4}}}]}